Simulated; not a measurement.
{"material": "P-4m2 Si₃Ge(210) [diamond structure (310)] on P4₂/mnm GeO₂(100)", "family": "junctions of semiconductors and insulators", "design": {"substrate": "GeO2", "film": "Si3Ge", "fit": 1}, "method": "One abrupt interface between two stoichiometric slabs in vacuum, at 0 K, with the film strained to the substrate. Indices are on the axes of each space group's standard setting. Each crystal was relaxed beforehand in r²SCAN+rVV10 in VASP. The learned potential PET-MAD ranked its faces and endings, and with D3 chose the arrangement, and but for magnetic metals and some other magnets set the film's thinning and inner displacements and each slab's far face, which DFT holds as they are. r²SCAN+rVV10 in our DFT code (PAW, 480 eV, dipole correction) relaxed up to 6 Å on each side of the interface, and the same atoms of each slab alone, for up to three pairs of endings. The values are those of the pair with the highest work of separation less the cost of its two cuts, which is the potential's less what the bare slabs gain in DFT. Band edges are those of the unstrained bulk crystals in HSE06, plus any spin–orbit shift from r²SCAN in VASP, lined up by the atoms' potentials in each slab's middle, and followed to the interface along any field there.", "check_against_measurements": {"summary": "The valence offsets were compared with published measurements on 103 pairs, whatever face was measured, and the conduction offsets on 40, many of them derived from measured gaps. They were 0.91 and 0.93 eV off (root mean square). Half of the valence offsets were within 0.38 eV, but 19 missed by over 1 eV, and the worst by 3.9 eV. Sorted afterwards, those with a face that is said to be made neutral by a partly filled plane, or with a warning of a field, did no better than predicting no change, and those with a gap of over 6 eV were about 1.2 eV off. The work and the dipole are unchecked. About a fifth of the library was added after this comparison: most of its magnets, ordered alloys and semimetals, every crystal of over 24 atoms, and those with Pr, Nd or a noble gas.", "properties": {"valence offset": {"bar": "missed, with a mean error in a change of 0.92 eV, against a bar of 0.35 and 1.76 for predicting no change", "least_change_taken_as_resolved": "0.95 eV"}, "conduction offset": {"bar": "missed, with a mean error in a change of 0.70 eV, against a bar of 0.35 and 1.42 for predicting no change", "least_change_taken_as_resolved": "0.95 eV"}}}, "warnings": ["Under this face, Si₃Ge's ordered cell has planes with unlike shares of Si and Ge, where a random alloy's are alike. So its bare levels and the values belong to this ordering and ending, and needn't be the alloy's.", "Si₃Ge is a small ordered cell, which stands for a crystal whose mixed atoms are usually disordered. Its gap and band edges may differ from a random one's by a few tenths of an eV.", "Nothing tests how far the two crystals would react in time, or whether this interface could be grown. Other faces, endings or oxygen contents can give very different values."], "caution": "Some of these results are doubtful; see the notes after them.", "substrate": {"formula": "GeO2", "space_group": "P4_2/mnm", "lattice_lengths_A": [4.4, 4.4, 2.875], "face": "(100)", "cells_in_the_ending": 1, "outer_planes_before_relaxing": "O, Ge at 0.9 Å, O at 1.7 Å, O at 2.2 Å", "on_the_relaxed_bare_face": "each element's outermost atom lies at a depth of 0.0 Å for O and 1.0 Å for Ge", "hse06_gap_eV": 3.75, "r2scan_rvv10_gap_without_spin_orbit_coupling_eV": 2.51, "spin_orbit_coupling_included": true, "bare_ionisation_energy_eV": 9.57, "bare_electron_affinity_eV": 5.82}, "film": {"formula": "Si3Ge", "space_group": "P-4m2", "lattice_lengths_A": [3.868, 3.868, 5.496], "face": "(210)", "cells_in_the_ending": 1, "outer_planes_before_relaxing": "Si, SiGe at 0.9 Å, Si₂ at 1.7 Å, SiGe at 2.6 Å (the cut goes through a plane of Si₂, and leaves it partly filled, with Si)", "on_the_relaxed_bare_face": "each element's outermost atom lies at a depth of 0.0 Å for Si and 1.1 Å for Ge", "note": "The lattice lengths are the unstrained crystal's, and the bare levels the strained film's.", "hse06_gap_eV": 0.82, "r2scan_rvv10_gap_without_spin_orbit_coupling_eV": 0.47, "spin_orbit_coupling_included": true, "bare_ionisation_energy_eV": 5.24, "bare_electron_affinity_eV": 4.42}, "fit": "1 cell of Si₃Ge(210) on 4 of GeO₂(100), with [001] along [001], in 50.6 Å² and 154 atoms; the film is strained by +4.6% and +1.7% in the plane and −2.3% along its normal", "values": {"valence_offset_eV": 3.64, "conduction_offset_eV": 0.72, "work_of_separation_J_per_m2": 1.52, "shortest_distance_across_A": 1.62, "interface_dipole_eV": -0.68, "alignment": "staggered (type II), with the lower conduction edge in GeO₂ and the higher valence edge in Si₃Ge"}, "standard_errors": {"valence_offset_eV": 0.2, "conduction_offset_eV": 0.2, "interface_dipole_eV": 0.2}, "definitions": {"valence_offset_eV": "The film's valence edge less the substrate's.", "conduction_offset_eV": "The film's conduction edge less the substrate's.", "work_of_separation_J_per_m2": "The energy to part the interface into two relaxed slabs, with the film still strained.", "shortest_distance_across_A": "The shortest distance between an atom of the substrate and one of the film.", "interface_dipole_eV": "How far joining raises the film's levels against the substrate's, from where a common vacuum level puts them.", "standard_errors": "Rough allowances for tied endings, a field in a slab, charge in r²SCAN's bands or a semimetal's gap on the k-mesh. They aren't statistical, and leave out the method's own error."}, "search": ["the learned potential PET-MAD, with D3's dispersion, relaxed 32 placings, and has a work of separation of 1.73 J/m² for this one", "GeO₂ ends, before relaxing and in one cell of its face, in O, Ge at 0.9 Å, O at 1.7 Å, O at 2.2 Å", "Si₃Ge ends, before relaxing and in one cell of its face, in Si, SiGe at 0.9 Å, Si₂ at 1.7 Å, SiGe at 2.6 Å (the cut goes through a plane of Si₂, and leaves it partly filled, with Si)", "Si₃Ge's indices are on its ordered cell's axes, and its (210) is the (310) face of its parent diamond structure", "the far face of Si₃Ge, away from the interface, is capped with hydrogen, which the count of atoms includes"], "other_endings": [], "bonding": "shortest distance across 1.62 Å (Si–O, the film's atom first); contacts within 1.17 times their covalent radii and 0.7 Å of both atoms' shortest: Si–O 5.9 per nm² at 1.62–1.69 Å, Ge–O 2.0 per nm² at 1.86 Å", "structure": {"cell_A": [[5.751, 0.0, 0.0], [0.0, 8.799, 0.0], [0.0, 0.0, 56.0]], "symbols": "O Ge O O Ge O O Ge O O Ge O O Ge O O Ge O O Ge O O Ge O O Ge O O Ge O O Ge O O Ge O O Ge O O Ge O O Ge O O Ge O O Ge O O Ge O O Ge O O Ge O O Ge O O Ge O O Ge O O Ge O O Ge O O Ge O O Ge O O Ge O O Ge O O Ge O O Ge O O Ge O Si Ge Si Si Si Ge Si Si Si Ge Si Si Si Ge Si Si Si Ge Si Si Si Ge Si Si Si Ge Si Si Si Ge Si Si Si Ge Si Si Si Ge Si Si Si Ge Si Si Si Ge Si Si Si Ge Si Si H H H H H H", "substrate_atoms": 96, "positions_from_the_learned_potential_A": [[5.75, 1.6, 7.42], [1.44, 2.12, 8.39], [0.0, 3.2, 9.16], [1.44, 0.92, 9.77], [0.0, 0.0, 10.59], [1.44, 3.54, 11.43], [5.75, 1.34, 11.94], [1.44, 2.2, 12.79], [0.0, 3.06, 13.65], [1.44, 0.86, 14.13], [0.0, 0.0, 14.99], [1.44, 3.54, 15.84], [0.0, 1.34, 16.33], [1.44, 2.2, 17.19], [0.0, 3.06, 18.04], [1.44, 0.86, 18.53], [0.0, 0.0, 19.39], [1.43, 3.56, 20.28], [5.74, 1.31, 20.76], [1.43, 2.2, 21.57], [5.74, 2.93, 22.6], [1.52, 1.02, 23.01], [0.08, 1.61, 24.16], [1.91, 4.97, 25.26], [5.75, 6.0, 7.42], [1.44, 6.52, 8.39], [0.0, 7.6, 9.16], [1.44, 5.32, 9.77], [0.0, 4.4, 10.59], [1.44, 7.94, 11.43], [5.75, 5.74, 11.94], [1.44, 6.6, 12.79], [0.0, 7.46, 13.65], [1.44, 5.26, 14.13], [0.0, 4.4, 14.99], [1.44, 7.94, 15.84], [0.0, 5.74, 16.33], [1.44, 6.6, 17.19], [0.0, 7.46, 18.04], [1.44, 5.26, 18.53], [0.0, 4.4, 19.39], [1.43, 7.96, 20.28], [5.73, 5.74, 20.74], [1.43, 6.61, 21.53], [0.0, 7.3, 22.59], [1.44, 5.32, 22.94], [0.09, 5.98, 23.98], [1.63, 8.48, 24.94], [2.87, 1.6, 7.42], [4.31, 2.12, 8.39], [2.88, 3.2, 9.16], [4.31, 0.92, 9.77], [2.88, 0.0, 10.59], [4.31, 3.54, 11.43], [2.88, 1.34, 11.94], [4.31, 2.2, 12.79], [2.88, 3.06, 13.65], [4.31, 0.86, 14.13], [2.88, 0.0, 14.99], [4.31, 3.54, 15.84], [2.88, 1.34, 16.33], [4.31, 2.2, 17.19], [2.88, 3.06, 18.04], [4.31, 0.86, 18.53], [2.88, 0.0, 19.39], [4.32, 3.56, 20.29], [2.89, 1.35, 20.78], [4.32, 2.22, 21.6], [2.86, 3.16, 22.44], [4.28, 1.0, 23.14], [2.94, 8.76, 23.79], [3.63, 3.34, 25.09], [2.87, 6.0, 7.42], [4.31, 6.52, 8.39], [2.88, 7.6, 9.16], [4.31, 5.32, 9.77], [2.88, 4.4, 10.59], [4.31, 7.94, 11.43], [2.88, 5.74, 11.94], [4.31, 6.6, 12.79], [2.88, 7.46, 13.65], [4.31, 5.26, 14.13], [2.88, 4.4, 14.99], [4.31, 7.94, 15.84], [2.88, 5.74, 16.33], [4.31, 6.6, 17.19], [2.88, 7.46, 18.04], [4.31, 5.26, 18.53], [2.88, 4.4, 19.39], [4.32, 7.96, 20.29], [2.88, 5.74, 20.77], [4.31, 6.62, 21.56], [2.88, 7.49, 22.48], [4.27, 5.35, 23.13], [2.87, 4.39, 23.76], [4.15, 8.06, 25.01], [4.49, 3.69, 47.57], [1.44, 6.47, 46.75], [2.85, 2.21, 46.71], [4.14, 0.46, 45.83], [5.68, 4.82, 45.88], [1.36, 3.07, 45.04], [2.84, 7.43, 45.05], [4.24, 5.69, 44.2], [5.66, 1.3, 44.21], [1.36, 8.33, 43.37], [2.85, 3.94, 43.36], [4.25, 2.19, 42.51], [5.66, 6.59, 42.52], [1.36, 4.84, 41.67], [2.84, 0.44, 41.67], [4.24, 7.48, 40.83], [5.67, 3.08, 40.83], [1.36, 1.32, 39.98], [2.84, 5.72, 39.98], [4.24, 3.96, 39.14], [5.67, 8.36, 39.14], [1.36, 6.6, 38.29], [2.84, 2.2, 38.3], [4.24, 0.44, 37.45], [5.67, 4.84, 37.45], [1.36, 3.08, 36.6], [2.84, 7.48, 36.61], [4.24, 5.72, 35.76], [5.67, 1.32, 35.76], [1.36, 8.36, 34.92], [2.84, 3.96, 34.92], [4.24, 2.2, 34.07], [5.67, 6.6, 34.07], [1.36, 4.84, 33.23], [2.84, 0.44, 33.23], [4.24, 7.48, 32.38], [5.67, 3.08, 32.38], [1.36, 1.32, 31.54], [2.84, 5.72, 31.54], [4.26, 3.97, 30.68], [5.63, 8.39, 30.69], [1.33, 6.63, 29.9], [2.83, 2.24, 29.82], [4.23, 0.5, 28.97], [5.71, 4.84, 28.99], [1.39, 3.09, 28.05], [2.84, 7.48, 28.26], [4.12, 5.67, 27.47], [5.69, 1.35, 27.3], [1.22, 8.24, 26.69], [2.81, 4.08, 26.36], [5.06, 7.06, 25.92], [5.47, 2.82, 48.28], [3.93, 4.62, 48.58], [0.7, 7.58, 47.49], [2.3, 5.78, 47.8], [2.06, 1.66, 47.85], [4.92, 8.77, 47.0]], "relaxed_positions_A": [[5.75, 1.6, 7.42], [1.44, 2.12, 8.39], [0.0, 3.2, 9.16], [1.44, 0.92, 9.77], [0.0, 0.0, 10.59], [1.44, 3.54, 11.43], [5.75, 1.34, 11.94], [1.44, 2.2, 12.79], [0.0, 3.06, 13.65], [1.44, 0.86, 14.13], [0.0, 0.0, 14.99], [1.44, 3.54, 15.84], [0.0, 1.34, 16.33], [1.44, 2.2, 17.19], [0.0, 3.06, 18.04], [1.44, 0.86, 18.53], [0.0, 0.0, 19.39], [1.44, 3.54, 20.23], [5.74, 1.3, 20.72], [1.42, 2.19, 21.56], [5.76, 2.98, 22.47], [1.51, 0.98, 22.93], [0.25, 1.71, 24.29], [1.85, 4.93, 25.23], [5.75, 6.0, 7.42], [1.44, 6.52, 8.39], [0.0, 7.6, 9.16], [1.44, 5.32, 9.77], [0.0, 4.4, 10.59], [1.44, 7.94, 11.43], [5.75, 5.74, 11.94], [1.44, 6.6, 12.79], [0.0, 7.46, 13.65], [1.44, 5.26, 14.13], [0.0, 4.4, 14.99], [1.44, 7.94, 15.84], [0.0, 5.74, 16.33], [1.44, 6.6, 17.19], [0.0, 7.46, 18.04], [1.44, 5.26, 18.53], [0.0, 4.4, 19.39], [1.44, 7.95, 20.25], [5.73, 5.75, 20.71], [1.43, 6.62, 21.54], [0.0, 7.27, 22.59], [1.45, 5.3, 22.9], [0.1, 5.89, 23.99], [1.71, 8.94, 25.07], [2.87, 1.6, 7.42], [4.31, 2.12, 8.39], [2.88, 3.2, 9.16], [4.31, 0.92, 9.77], [2.88, 0.0, 10.59], [4.31, 3.54, 11.43], [2.88, 1.34, 11.94], [4.31, 2.2, 12.79], [2.88, 3.06, 13.65], [4.31, 0.86, 14.13], [2.88, 0.0, 14.99], [4.31, 3.54, 15.84], [2.88, 1.34, 16.33], [4.31, 2.2, 17.19], [2.88, 3.06, 18.04], [4.31, 0.86, 18.53], [2.88, 0.0, 19.39], [4.31, 3.55, 20.24], [2.9, 1.34, 20.75], [4.33, 2.2, 21.63], [2.86, 3.16, 22.4], [4.32, 1.03, 23.17], [2.94, 8.82, 23.78], [3.57, 3.33, 25.06], [2.87, 6.0, 7.42], [4.31, 6.52, 8.39], [2.88, 7.6, 9.16], [4.31, 5.32, 9.77], [2.88, 4.4, 10.59], [4.31, 7.94, 11.43], [2.88, 5.74, 11.94], [4.31, 6.6, 12.79], [2.88, 7.46, 13.65], [4.31, 5.26, 14.13], [2.88, 4.4, 14.99], [4.31, 7.94, 15.84], [2.88, 5.74, 16.33], [4.31, 6.6, 17.19], [2.88, 7.46, 18.04], [4.31, 5.26, 18.53], [2.88, 4.4, 19.39], [4.31, 7.94, 20.26], [2.88, 5.75, 20.76], [4.3, 6.61, 21.59], [2.86, 7.51, 22.47], [4.27, 5.33, 23.1], [2.85, 4.36, 23.74], [4.03, 7.88, 24.92], [4.41, 3.59, 47.57], [1.36, 6.38, 46.75], [2.77, 2.11, 46.71], [4.06, 0.36, 45.83], [5.6, 4.73, 45.88], [1.28, 2.98, 45.05], [2.76, 7.33, 45.05], [4.16, 5.6, 44.21], [5.58, 1.2, 44.21], [1.28, 8.24, 43.38], [2.77, 3.84, 43.36], [4.17, 2.09, 42.52], [5.58, 6.49, 42.52], [1.28, 4.75, 41.68], [2.76, 0.35, 41.68], [4.16, 7.38, 40.83], [5.59, 2.99, 40.83], [1.28, 1.23, 39.99], [2.76, 5.63, 39.99], [4.16, 3.87, 39.14], [5.59, 8.27, 39.14], [1.28, 6.51, 38.3], [2.76, 2.11, 38.3], [4.16, 0.35, 37.45], [5.59, 4.75, 37.45], [1.28, 2.99, 36.61], [2.76, 7.39, 36.61], [4.16, 5.63, 35.76], [5.59, 1.23, 35.76], [1.28, 8.27, 34.92], [2.76, 3.87, 34.92], [4.16, 2.11, 34.07], [5.59, 6.51, 34.07], [1.28, 4.75, 33.23], [2.76, 0.35, 33.23], [4.16, 7.38, 32.38], [5.59, 2.99, 32.39], [1.28, 1.23, 31.54], [2.76, 5.63, 31.54], [4.18, 3.86, 30.66], [5.55, 8.3, 30.7], [1.25, 6.54, 29.89], [2.74, 2.13, 29.8], [4.17, 0.39, 29.0], [5.66, 4.74, 28.98], [1.27, 2.93, 28.01], [2.75, 7.42, 28.23], [4.07, 5.61, 27.44], [5.36, 1.35, 27.18], [1.11, 8.33, 26.71], [2.72, 4.01, 26.35], [5.03, 7.04, 25.89], [5.39, 2.73, 48.28], [3.85, 4.52, 48.59], [0.62, 7.48, 47.49], [2.22, 5.68, 47.8], [1.98, 1.56, 47.85], [4.84, 8.67, 47.0]], "largest_force_eV_per_A": 0.203}, "notes_on_the_results": {"warnings": ["Si₃Ge's bare levels, and so the dipole, are those of its partly filled plane, and may be far from a real surface's. So may the line-up, where the crystals hardly bond.", "In r²SCAN's narrower gaps the two crystals' bands overlap, so charge that passes between them may make the offsets too small.", "The joined cell has rearranged, moving an atom of Ge in GeO₂ by 1.8 Å, and another search could end elsewhere.", "The crystals have begun to react or mix, and the values include that. These atoms have lost at least half of their shortest bonds to their own crystal, and are bonded to the other: 2 O of GeO₂ (from Ge to Si).", "Alone, the slab of Si₃Ge has rearranged, moving an atom of Si by 1.2 Å. Its bare levels are that slab's, and the work is measured against it."]}, "run_times": ["structure search with the learned potential PET-MAD and D3 (154 atoms): 713 s on 16 vCPUs (AMD EPYC).", "r²SCAN+rVV10 potentials and edges of a bulk crystal in our DFT code, 2 runs (4 to 6 atoms): 4 s each on 16 vCPUs (AMD EPYC).", "HSE06 band edges of a bulk crystal in our DFT code, 2 runs (4 to 6 atoms): 5 to 7 s each on 16 vCPUs (AMD EPYC).", "r²SCAN+rVV10 relaxation of a slab in our DFT code, 3 runs (58 to 154 atoms): 97 to 826 s each on 16 vCPUs (AMD EPYC).", "r²SCAN+rVV10 single point of a slab in our DFT code, 3 runs (58 to 154 atoms): 36 to 311 s each on 16 vCPUs (AMD EPYC, Intel Xeon)."]}